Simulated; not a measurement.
{"material": "Fm-3m Au(111) on C2 BaTi₂O₅(001)", "family": "metals on semiconductors and insulators", "design": {"substrate": "BaTi2O5", "film": "Au", "fit": 1}, "method": "One abrupt interface between two stoichiometric slabs in vacuum, at 0 K, with the film strained to the substrate. Indices are on the axes of each space group's standard setting. Each crystal was relaxed beforehand in r²SCAN+rVV10 in VASP. The learned potential PET-MAD ranked its faces and endings, and with D3 chose the arrangement, and but for magnetic metals and some other magnets set the film's thinning and inner displacements and each slab's far face, which DFT holds as they are. r²SCAN+rVV10 in our DFT code (PAW, 480 eV, dipole correction) relaxed up to 6 Å on each side of the interface, and the same atoms of each slab alone, for up to three pairs of endings. The values are those of the pair with the highest work of separation less the cost of its two cuts, which is the potential's less what the bare slabs gain in DFT. Band edges are those of the unstrained bulk crystals in HSE06, plus any spin–orbit shift from r²SCAN in VASP, lined up by the atoms' potentials in each slab's middle, and followed to the interface along any field there.", "check_against_measurements": {"summary": "The barriers were compared with published measurements on 249 pairs, whatever face was measured and with a pair's two barriers related by its measured gap, and were 0.45 eV off for electrons and 0.53 for holes (root mean square), with the largest misses on wide gaps. Their differences between two substrates under one metal beat predicting none, though for electrons only narrowly without the gaps of over 5 eV, but those between two metals on one substrate didn't: they were 0.44 eV off against 0.38, though 70% of those measured at 0.2 eV or more had the right sign. The works were compared with those of 62 pairs, mostly from liquid drops on ceramics or glass and then raised by 28% (the median by which the solid metals' calculated surface energies exceed their liquids' measured surface tensions), and were 0.76 J/m² too high on average, most of all on nitrides, SiC and diamond, and their differences were worse than predicting none (1.04 against 0.54 J/m²). The dipole is unchecked. Where two metals' barriers were calculated to differ by 0.65 eV or more, the measured difference was typically a third of that, so a ranking of metals is the calculation's, and may not hold in real contacts. The 25 electron barriers that were calculated at 0.6 eV or less, with 1.5 eV or more for holes, were 0.5 eV too low on average. About a fifth of the library was added after this comparison: most of its magnets, ordered alloys and semimetals, every crystal of over 24 atoms, and those with Pr, Nd or a noble gas. Eleven electron barriers with those metals, seven of them Cr's, were then 0.77 eV off, or 0.43 without Cr on BN, which was 2.2 eV too low. Three more were stopped unfinished.", "properties": {"electron barrier": {"bar": "missed, with an error in a change of substrate of 0.63 eV, against a bar of 0.40 and 1.31 for predicting no change", "least_change_taken_as_resolved": "0.65 eV"}, "hole barrier": {"bar": "missed, with an error in a change of substrate of 0.80 eV, against a bar of 0.40 and 1.71 for predicting no change", "least_change_taken_as_resolved": "0.8 eV"}}, "failed": {"a barrier's change between two metals on one substrate": "an error of 0.44 eV, against a bar of 0.40 and 0.38 for predicting no change", "work of separation": "an error in a change of 1.04 J/m², against a bar of 0.45 and 0.54 for predicting no change"}}, "warnings": ["Nothing tests how far the two crystals would react in time, or whether this interface could be grown. Other faces, endings or oxygen contents can give very different values."], "caution": "Some of these results are doubtful; see the notes after them.", "substrate": {"formula": "BaTi2O5", "space_group": "C2", "lattice_lengths_A": [16.893, 3.917, 9.405], "face": "(001)", "cells_in_the_ending": 2, "outer_planes_before_relaxing": "Ba, O₄ at 0.8 Å, Ti₂ at 1.2 Å, Ti₂O₂ at 1.6 Å", "on_the_relaxed_bare_face": "each element's outermost atom lies at a depth of 0.0 Å for Ba, 0.5 Å for O and 1.0 Å for Ti", "hse06_gap_eV": 3.57, "r2scan_rvv10_gap_without_spin_orbit_coupling_eV": 2.47, "spin_orbit_coupling_included": true, "bare_ionisation_energy_eV": 5.32, "bare_electron_affinity_eV": 1.75}, "film": {"formula": "Au", "space_group": "Fm-3m", "lattice_lengths_A": [4.112, 4.112, 4.112], "face": "(111)", "cells_in_the_ending": 1, "outer_planes_before_relaxing": "Au, Au at 2.4 Å", "note": "The lattice lengths are the unstrained crystal's, and the bare levels the strained film's.", "bare_work_function_eV": 5.25}, "fit": "9 cells of Au(111) on 2 of BaTi₂O₅(001), with [2-31] along [010], in 66.2 Å² and 141 atoms; the film is strained by +2.5% and −2.1% in the plane and −0.4% along its normal", "values": {"electron_barrier_eV": 2.14, "hole_barrier_eV": 1.43, "work_of_separation_J_per_m2": 0.45, "shortest_distance_across_A": 2.86, "interface_dipole_eV": 1.36}, "standard_errors": {}, "definitions": {"electron_barrier_eV": "The substrate's conduction edge less the Fermi level.", "hole_barrier_eV": "The Fermi level less the substrate's valence edge.", "work_of_separation_J_per_m2": "The energy to part the interface into two relaxed slabs, with the film still strained.", "shortest_distance_across_A": "The shortest distance between an atom of the substrate and one of the film.", "interface_dipole_eV": "How far joining raises the film's levels against the substrate's, from where a common vacuum level puts them."}, "search": ["the learned potential PET-MAD, with D3's dispersion, relaxed 32 placings, and has a work of separation of 0.49 J/m² for this one", "BaTi₂O₅(001) is made neutral by a partly filled outer plane, and ends, before relaxing and in 2 cells of its face, in Ba, O₄ at 0.8 Å, Ti₂ at 1.2 Å, Ti₂O₂ at 1.6 Å"], "other_endings": [], "bonding": "shortest distance across 2.86 Å (Au–O, the film's atom first); contacts within 1.17 times their covalent radii and 0.7 Å of both atoms' shortest: Au–Ba 4.5 per nm² at 3.21–3.35 Å", "structure": {"cell_A": [[7.834, 0.0, 0.0], [-1.959, 8.446, 0.0], [0.0, 0.0, 43.2]], "symbols": "Ba O O O O Ti Ti O O Ti Ti O O O O Ti Ti O O O O Ba Ba O O Ba Ba O O O O Ti Ti O O O O Ti Ti O O Ti Ti O O O O Ba Ba O O O O Ti Ti O O Ti Ti O O O O Ti Ti O O O O Ba Ba O O Ba Ba O O O O Ti Ti O O O O Ti Ti O O Ti Ti O O O O Ba Au Au Au Au Au Au Au Au Au Au Au Au Au Au Au Au Au Au Au Au Au Au Au Au Au Au Au Au Au Au Au Au Au Au Au Au Au Au Au Au Au Au Au Au Au", "substrate_atoms": 96, "positions_from_the_learned_potential_A": [[1.95, 4.48, 6.61], [3.86, 6.22, 7.1], [0.09, 6.24, 7.1], [-1.92, 8.39, 7.34], [1.99, 8.39, 7.34], [3.97, 7.95, 7.63], [0.04, 7.97, 7.61], [5.91, 1.59, 7.81], [1.99, 1.65, 7.61], [0.01, 1.77, 8.17], [3.97, 1.77, 8.16], [0.1, 3.67, 8.29], [3.9, 3.66, 8.27], [5.92, 5.42, 9.12], [2.04, 5.43, 9.04], [3.87, 5.43, 9.0], [-0.16, 5.44, 8.98], [3.98, 7.46, 9.31], [-0.0, 7.47, 9.29], [0.06, 1.43, 9.84], [3.9, 1.43, 9.83], [5.88, 3.0, 10.81], [1.96, 3.05, 10.8], [3.96, 5.24, 10.96], [0.05, 5.25, 10.95], [5.89, 7.49, 11.16], [1.96, 7.48, 11.11], [5.9, 0.64, 12.06], [1.98, 0.64, 12.06], [0.03, 3.07, 12.63], [3.95, 3.07, 12.63], [-0.09, 5.04, 12.87], [3.83, 5.04, 12.87], [5.94, 5.1, 12.87], [2.02, 5.1, 12.87], [3.97, 6.84, 13.59], [0.05, 6.84, 13.59], [5.91, 0.27, 13.75], [1.99, 0.27, 13.75], [0.03, 0.48, 14.04], [3.95, 0.48, 14.04], [0.05, 2.55, 14.36], [3.96, 2.55, 14.36], [5.91, 2.14, 14.6], [2.0, 2.14, 14.6], [0.03, 4.33, 14.87], [3.95, 4.33, 14.87], [1.97, 6.32, 15.52], [5.89, 6.32, 15.52], [3.95, 8.31, 16.18], [0.03, 8.31, 16.18], [0.04, 2.05, 16.45], [3.96, 2.05, 16.45], [5.92, 1.64, 16.69], [2.0, 1.64, 16.69], [5.91, 3.71, 17.01], [1.99, 3.71, 17.01], [0.03, 3.93, 17.3], [3.95, 3.93, 17.3], [0.05, 5.8, 17.46], [3.97, 5.8, 17.46], [5.94, 7.54, 18.18], [2.02, 7.54, 18.18], [3.83, 7.6, 18.18], [-0.09, 7.6, 18.18], [5.91, 1.13, 18.42], [1.99, 1.13, 18.42], [0.02, 3.55, 18.97], [3.95, 3.55, 18.97], [5.88, 5.18, 19.96], [1.96, 5.15, 19.91], [3.97, 7.38, 20.06], [0.05, 7.37, 20.06], [-0.0, 1.15, 20.27], [3.92, 1.18, 20.26], [5.92, 2.81, 21.19], [1.96, 2.79, 21.21], [0.06, 5.16, 21.78], [3.91, 5.18, 21.77], [-0.04, 7.19, 22.06], [3.75, 7.21, 22.07], [5.97, 7.21, 21.96], [1.99, 7.22, 21.9], [5.95, 0.57, 22.65], [1.97, 0.55, 22.7], [5.88, 2.46, 22.86], [2.01, 2.44, 22.88], [0.02, 2.57, 23.37], [3.95, 2.64, 23.23], [0.05, 4.69, 23.49], [3.95, 4.71, 23.47], [5.9, 4.27, 23.72], [1.99, 4.26, 23.74], [-0.04, 6.44, 23.95], [3.98, 6.48, 23.91], [5.86, 8.28, 24.37], [-0.28, 4.28, 36.59], [5.89, 3.98, 34.17], [6.39, 5.56, 31.81], [-0.28, 4.34, 29.4], [5.9, 4.07, 26.95], [-0.93, 7.09, 36.59], [5.23, 6.79, 34.17], [5.74, 8.37, 31.81], [-0.9, 7.14, 29.47], [5.22, 6.83, 27.19], [1.9, 6.16, 36.59], [0.23, 5.85, 34.17], [0.74, 7.43, 31.81], [1.91, 6.2, 29.42], [0.25, 5.93, 26.99], [4.73, 5.22, 36.59], [3.06, 4.91, 34.17], [3.57, 6.49, 31.81], [4.71, 5.25, 29.46], [3.05, 4.99, 26.96], [0.37, 1.46, 36.59], [6.54, 1.16, 34.17], [7.05, 2.74, 31.81], [0.37, 1.53, 29.45], [6.5, 1.29, 27.09], [3.2, 0.52, 36.59], [1.53, 0.22, 34.17], [2.04, 1.8, 31.81], [3.25, 0.59, 29.47], [1.63, 0.32, 27.15], [4.07, 8.03, 36.59], [2.41, 7.73, 34.17], [4.87, 0.86, 31.81], [4.07, 8.1, 29.47], [2.43, 7.81, 27.0], [2.55, 3.34, 36.59], [0.88, 3.04, 34.17], [1.39, 4.62, 31.81], [2.54, 3.39, 29.41], [0.88, 3.11, 26.96], [5.38, 2.4, 36.59], [3.71, 2.1, 34.17], [4.22, 3.68, 31.81], [5.37, 2.49, 29.45], [3.73, 2.21, 26.97]], "relaxed_positions_A": [[1.95, 4.48, 6.61], [3.86, 6.22, 7.1], [0.09, 6.24, 7.1], [-1.92, 8.39, 7.34], [1.99, 8.39, 7.34], [3.97, 7.95, 7.63], [0.04, 7.97, 7.61], [5.91, 1.59, 7.81], [1.99, 1.65, 7.61], [0.01, 1.77, 8.17], [3.97, 1.77, 8.16], [0.1, 3.67, 8.29], [3.9, 3.66, 8.27], [5.92, 5.42, 9.12], [2.04, 5.43, 9.04], [3.87, 5.43, 9.0], [-0.16, 5.44, 8.98], [3.98, 7.46, 9.31], [-0.0, 7.47, 9.29], [0.06, 1.43, 9.84], [3.9, 1.43, 9.83], [5.88, 3.0, 10.81], [1.96, 3.05, 10.8], [3.96, 5.24, 10.96], [0.05, 5.25, 10.95], [5.89, 7.49, 11.16], [1.96, 7.48, 11.11], [5.9, 0.64, 12.06], [1.98, 0.64, 12.06], [0.03, 3.07, 12.63], [3.95, 3.07, 12.63], [-0.09, 5.04, 12.87], [3.83, 5.04, 12.87], [5.94, 5.1, 12.87], [2.02, 5.1, 12.87], [3.97, 6.84, 13.59], [0.05, 6.84, 13.59], [5.91, 0.27, 13.75], [1.99, 0.27, 13.75], [0.03, 0.48, 14.04], [3.95, 0.48, 14.04], [0.05, 2.55, 14.36], [3.96, 2.55, 14.36], [5.91, 2.14, 14.6], [2.0, 2.14, 14.6], [0.03, 4.33, 14.87], [3.95, 4.33, 14.87], [1.97, 6.32, 15.52], [5.89, 6.32, 15.52], [3.95, 8.31, 16.18], [0.03, 8.31, 16.18], [0.04, 2.05, 16.45], [3.96, 2.05, 16.45], [5.92, 1.64, 16.69], [2.0, 1.64, 16.69], [5.91, 3.71, 17.01], [1.99, 3.71, 17.01], [0.03, 3.93, 17.3], [3.95, 3.93, 17.3], [0.05, 5.8, 17.46], [3.97, 5.8, 17.46], [5.94, 7.54, 18.18], [2.02, 7.54, 18.18], [3.83, 7.6, 18.18], [-0.09, 7.6, 18.18], [5.91, 1.13, 18.42], [1.99, 1.13, 18.42], [0.02, 3.55, 18.98], [3.94, 3.56, 18.98], [5.88, 5.17, 19.95], [1.96, 5.13, 19.91], [3.97, 7.38, 20.09], [0.05, 7.37, 20.09], [-0.0, 1.17, 20.27], [3.93, 1.2, 20.26], [5.92, 2.83, 21.25], [1.96, 2.79, 21.25], [0.06, 5.16, 21.82], [3.92, 5.18, 21.78], [-0.02, 7.18, 22.04], [3.76, 7.2, 22.06], [5.98, 7.19, 21.99], [1.99, 7.21, 21.94], [5.96, 0.56, 22.67], [1.97, 0.54, 22.73], [5.88, 2.45, 22.91], [2.02, 2.42, 22.92], [0.03, 2.56, 23.43], [3.95, 2.63, 23.29], [0.05, 4.68, 23.53], [3.95, 4.71, 23.49], [5.9, 4.25, 23.8], [2.0, 4.25, 23.79], [-0.04, 6.41, 24.04], [3.99, 6.46, 23.94], [5.88, 8.27, 24.34], [-0.24, 4.29, 36.45], [5.92, 3.99, 34.04], [6.43, 5.57, 31.68], [-0.28, 4.36, 29.28], [5.87, 4.09, 26.84], [-0.9, 7.11, 36.45], [5.27, 6.8, 34.04], [5.78, 8.38, 31.68], [-0.9, 7.15, 29.35], [5.17, 6.84, 27.13], [1.93, 6.17, 36.45], [0.26, 5.87, 34.04], [0.77, 7.45, 31.68], [1.9, 6.21, 29.3], [0.21, 5.96, 26.86], [4.76, 5.23, 36.45], [3.09, 4.93, 34.04], [3.6, 6.51, 31.68], [4.7, 5.25, 29.36], [3.02, 4.99, 26.88], [0.41, 1.48, 36.45], [6.58, 1.17, 34.04], [7.08, 2.75, 31.68], [0.36, 1.56, 29.35], [6.47, 1.3, 27.03], [3.24, 0.54, 36.45], [1.57, 0.23, 34.04], [2.08, 1.81, 31.68], [3.26, 0.61, 29.37], [1.61, 0.36, 27.11], [4.11, 8.05, 36.45], [2.44, 7.74, 34.04], [4.91, 0.88, 31.68], [4.07, 8.12, 29.38], [2.4, 7.83, 26.94], [2.59, 3.35, 36.45], [0.92, 3.05, 34.04], [1.42, 4.63, 31.68], [2.53, 3.4, 29.3], [0.85, 3.13, 26.87], [5.41, 2.41, 36.45], [3.75, 2.11, 34.04], [4.25, 3.69, 31.68], [5.37, 2.52, 29.34], [3.71, 2.23, 26.87]], "largest_force_eV_per_A": 0.068}, "notes_on_the_results": {"known_limit": "Against measurements of liquid metals on crystals with a gap, this method's works of separation did worse than predicting no change. They are those of ideal, clean faces, and can be many times the measured ones, above all on diamond, SiC and nitrides. Our DFT code often warns that a k-mesh, which is shifted off Γ, lacks the crystal's symmetry. For 107 bulk crystals with that warning, the HSE06 gaps were within 0.1 eV of VASP's. Its effect on the slabs is untested. ", "warnings": ["BaTi₂O₅'s bare levels, and so the dipole, are those of its partly filled plane, and may be far from a real surface's. So may the line-up, where the crystals hardly bond."]}, "run_times": ["structure search with the learned potential PET-MAD and D3 (141 atoms): 210 s on 16 vCPUs (Intel Xeon).", "r²SCAN+rVV10 potentials and edges of a bulk crystal in our DFT code (24 atoms): 16 s on 16 vCPUs (AMD EPYC).", "HSE06 band edges of a bulk crystal in our DFT code (24 atoms): 11 s on 60 vCPUs (AMD EPYC).", "r²SCAN+rVV10 relaxation of a slab in our DFT code, 3 runs (45 to 141 atoms): 54 to 312 s each on 16 vCPUs (AMD EPYC).", "r²SCAN+rVV10 single point of a slab in our DFT code, 3 runs (45 to 141 atoms): 41 to 334 s each on 16 vCPUs (AMD EPYC)."]}